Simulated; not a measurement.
{"formula": "La2In3Si2", "space_group": "C2/m", "property": "plasma frequency and Fermi velocity", "method": {"name": "r²SCAN", "program": "The DFT code and BoltzTraP2 26.3.1", "known_error": "In our tests on 28 metals, its plasma frequencies missed the measured ones by 13% in the median and were mostly too high, most of all in the magnets Fe and FeSn, at 1.7 and 2.6 times the measured."}, "notes": ["BoltzTraP2 interpolated the bands from 2333 irreducible k-points. The sums over the Fermi surface are at 300 K, without spin–orbit coupling. The plasma frequency is Drude's, unscreened. All electrons are taken to have one mean free path λ, which isn't calculated. Correlations that make electrons heavier are left out."], "values": {"plasma_frequency_eV": 3.87, "rms_fermi_velocity_1e5_m_per_s": 6.52, "resistivity_times_mean_free_path_1e-16_ohm_m2": 22.7, "lowest_plasma_frequency_eV": 3.5, "highest_plasma_frequency_eV": 4.06, "resistivity_times_mean_free_path_along_best_axis_1e-16_ohm_m2": 20.8, "resistivity_times_mean_free_path_along_worst_axis_1e-16_ohm_m2": 25.6}, "structure": {"cell": {"a": 11.145, "b": 4.447, "c": 7.168, "beta": 101.26}, "sites": [["La", "4i", 0.3771, 0, 0.6713], ["In", "2a", 0, 0, 0], ["In", "4i", 0.3086, 0, 0.1454], ["Si", "4i", 0.0869, 0, 0.6213]], "relaxed_in": "r²SCAN", "starting_structure": "a guess, made by putting other elements into a known structure and scaling its cell"}, "ground_state": {"method": "r²SCAN", "program": "dft", "energy_above_hull_meV_per_atom": 60, "magnetic_order": "none"}, "notes_on_the_results": {"notes": ["The plasma frequency is 4.06 eV at 7° from [101], 4.01 along b and 3.50 at 18° from [10−1], with a root mean square of 3.87. On their own k-mesh, these sums have 0.33 states per eV and atom at the Fermi level.", "The resistivity times λ is 20.8 × 10⁻¹⁶ Ω m² along [101], 22.3 along b and 25.6 at 24° from [10−1], with a harmonic mean of 22.7."]}, "run_times": {"this_property": ["r²SCAN single point with band energies, 7 runs (7 atoms, 288 k-points): from 8 s (bands at 349 k-points) to 35 s (bands at 2,333 k-points) on 16 vCPUs (AMD EPYC), summing to 1.8 min.", "BoltzTraP2, band interpolation and Boltzmann transport, 4 runs (7 atoms): from 5 s (4 bands, 146 irreducible k-points) to 27 s (5 bands, 2,333 irreducible k-points) on 4 vCPUs (AMD EPYC), summing to 48 s.", "Together these used 31 vCPU-minutes."]}}